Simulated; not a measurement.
{"material": "R-3m GeSb₂Te₄(0001) on R-3m MgAl₂Se₄(0001)", "family": "junctions of semiconductors and insulators", "design": {"substrate": "MgAl2Se4", "film": "GeSb2Te4", "fit": 1}, "method": "One abrupt interface between two stoichiometric slabs in vacuum, at 0 K, with the film strained to the substrate. Indices are on the axes of each space group's standard setting. Each crystal was relaxed beforehand in r²SCAN+rVV10 in VASP. The learned potential PET-MAD ranked its faces and endings, and with D3 chose the arrangement, and but for magnetic metals and some other magnets set the film's thinning and inner displacements and each slab's far face, which DFT holds as they are. r²SCAN+rVV10 in our DFT code (PAW, 480 eV, dipole correction) relaxed up to 6 Å on each side of the interface, and the same atoms of each slab alone, for up to three pairs of endings. The values are those of the pair with the highest work of separation less the cost of its two cuts, which is the potential's less what the bare slabs gain in DFT. Band edges are those of the unstrained bulk crystals in HSE06, plus any spin–orbit shift, lined up by the atoms' potentials in each slab's middle, and followed to the interface along any field there. The spin–orbit shifts of GeSb₂Te₄ are HSE06's own, on that build. They're how far the whole zone's edges move, against the mean potential, when the coupling is turned on. The spin–orbit shifts of MgAl₂Se₄ are from r²SCAN in VASP.", "check_against_measurements": {"summary": "The valence offsets were compared with published measurements on 103 pairs, whatever face was measured, and the conduction offsets on 40, many of them derived from measured gaps. They were 0.91 and 0.93 eV off (root mean square). Half of the valence offsets were within 0.38 eV, but 19 missed by over 1 eV, and the worst by 3.9 eV. Sorted afterwards, those with a face that is said to be made neutral by a partly filled plane, or with a warning of a field, did no better than predicting no change, and those with a gap of over 6 eV were about 1.2 eV off. The work and the dipole are unchecked. About a fifth of the library was added after this comparison: most of its magnets, ordered alloys and semimetals, every crystal of over 24 atoms, and those with Pr, Nd or a noble gas.", "properties": {"valence offset": {"bar": "missed, with a mean error in a change of 0.92 eV, against a bar of 0.35 and 1.76 for predicting no change", "least_change_taken_as_resolved": "0.95 eV"}, "conduction offset": {"bar": "missed, with a mean error in a change of 0.70 eV, against a bar of 0.35 and 1.42 for predicting no change", "least_change_taken_as_resolved": "0.95 eV"}}}, "known_limit": "Our DFT code often warns that a k-mesh, which is shifted off Γ, lacks the crystal's symmetry. For 107 bulk crystals with that warning, the HSE06 gaps were within 0.1 eV of VASP's. Its effect on the slabs is untested.", "warnings": ["GeSb₂Te₄ is a small ordered cell, which stands for a crystal whose mixed atoms are usually disordered. Its gap and band edges may differ from a random one's by a few tenths of an eV.", "Nothing tests how far the two crystals would react in time, or whether this interface could be grown. Other faces, endings or oxygen contents can give very different values."], "caution": "Some of these results are doubtful; see the notes after them.", "substrate": {"formula": "MgAl2Se4", "space_group": "R-3m", "lattice_lengths_A": [3.874, 3.874, 38.571], "face": "(0001)", "cells_in_the_ending": 1, "outer_planes_before_relaxing": "Se, Al at 1.1 Å", "on_the_relaxed_bare_face": "each element's outermost atom lies at a depth of 0.0 Å for Se, 1.1 Å for Al and 4.8 Å for Mg", "hse06_gap_eV": 1.96, "r2scan_rvv10_gap_without_spin_orbit_coupling_eV": 1.75, "spin_orbit_coupling_included": true, "bare_ionisation_energy_eV": 5.38, "bare_electron_affinity_eV": 3.43}, "film": {"formula": "GeSb2Te4", "space_group": "R-3m", "lattice_lengths_A": [4.26, 4.26, 41.25], "face": "(0001)", "cells_in_the_ending": 1, "outer_planes_before_relaxing": "Te, Sb at 1.7 Å", "on_the_relaxed_bare_face": "each element's outermost atom lies at a depth of 0.0 Å for Te, 1.6 Å for Sb and 5.2 Å for Ge", "note": "The lattice lengths are the unstrained crystal's, and the bare levels the strained film's.", "hse06_gap_eV": 0.12, "r2scan_rvv10_gap_without_spin_orbit_coupling_eV": 0.31, "spin_orbit_coupling_included": true, "bare_ionisation_energy_eV": 4.69, "bare_electron_affinity_eV": 4.57}, "fit": "7 cells of GeSb₂Te₄(0001) on 9 of MgAl₂Se₄(0001), with [5-4-10] along [1-210], in 117.0 Å² and 224 atoms; the film is strained by +3.1% and +3.1% in the plane and −3.7% along its normal", "values": {"valence_offset_eV": 0.79, "conduction_offset_eV": -1.04, "work_of_separation_J_per_m2": 0.2, "shortest_distance_across_A": 3.71, "interface_dipole_eV": 0.1, "alignment": "straddling (type I), with the lower conduction edge in GeSb₂Te₄ and the higher valence edge in GeSb₂Te₄"}, "standard_errors": {}, "definitions": {"valence_offset_eV": "The film's valence edge less the substrate's.", "conduction_offset_eV": "The film's conduction edge less the substrate's.", "work_of_separation_J_per_m2": "The energy to part the interface into two relaxed slabs, with the film still strained.", "shortest_distance_across_A": "The shortest distance between an atom of the substrate and one of the film.", "interface_dipole_eV": "How far joining raises the film's levels against the substrate's, from where a common vacuum level puts them."}, "search": ["the learned potential PET-MAD, with D3's dispersion, relaxed 32 placings, and has a work of separation of 0.20 J/m² for this one", "MgAl₂Se₄ ends, before relaxing and in one cell of its face, in Se, Al at 1.1 Å", "GeSb₂Te₄ ends, before relaxing and in one cell of its face, in Te, Sb at 1.7 Å"], "other_endings": [], "bonding": "shortest distance across 3.71 Å (Te–Se, the film's atom first); contacts within 1.17 times their covalent radii and 0.7 Å of both atoms' shortest: none", "structure": {"cell_A": [[11.622, 0.0, 0.0], [-5.811, 10.065, 0.0], [0.0, 0.0, 64.0]], "symbols": "Se Al Se Mg Se Al Se Se Al Se Mg Se Al Se Se Al Se Mg Se Al Se Se Al Se Mg Se Al Se Se Al Se Mg Se Al Se Se Al Se Mg Se Al Se Se Al Se Mg Se Al Se Se Al Se Mg Se Al Se Se Al Se Mg Se Al Se Se Al Se Mg Se Al Se Se Al Se Mg Se Al Se Se Al Se Mg Se Al Se Se Al Se Mg Se Al Se Se Al Se Mg Se Al Se Se Al Se Mg Se Al Se Se Al Se Mg Se Al Se Se Al Se Mg Se Al Se Se Al Se Mg Se Al Se Te Sb Te Ge Te Sb Te Te Sb Te Ge Te Sb Te Te Sb Te Ge Te Sb Te Te Sb Te Ge Te Sb Te Te Sb Te Ge Te Sb Te Te Sb Te Ge Te Sb Te Te Sb Te Ge Te Sb Te Te Sb Te Ge Te Sb Te Te Sb Te Ge Te Sb Te Te Sb Te Ge Te Sb Te Te Sb Te Ge Te Sb Te Te Sb Te Ge Te Sb Te Te Sb Te Ge Te Sb Te Te Sb Te Ge Te Sb Te", "substrate_atoms": 126, "positions_from_the_learned_potential_A": [[1.94, 1.1, 7.16], [0.0, 2.22, 8.22], [0.0, 2.24, 10.51], [1.94, 1.12, 11.94], [1.94, 3.36, 13.37], [-0.0, 0.0, 15.66], [1.94, 1.12, 16.71], [1.94, 3.36, 20.03], [1.94, 1.12, 21.08], [1.94, 1.12, 23.36], [0.0, 0.0, 24.8], [-0.0, 2.23, 26.24], [-0.01, 2.23, 28.52], [5.82, 10.05, 29.58], [0.0, 4.46, 7.16], [-1.93, 5.58, 8.22], [-1.94, 5.59, 10.51], [0.0, 4.47, 11.94], [-0.0, 6.71, 13.37], [-1.94, 3.36, 15.66], [0.0, 4.47, 16.71], [-0.0, 6.71, 20.03], [0.0, 4.47, 21.08], [0.0, 4.47, 23.36], [9.69, 3.36, 24.8], [-1.94, 5.59, 26.23], [-1.95, 5.6, 28.52], [-1.94, 3.36, 29.59], [-1.93, 7.81, 7.16], [-3.87, 8.93, 8.22], [-3.87, 8.95, 10.51], [-1.94, 7.83, 11.94], [-1.94, 10.07, 13.37], [-3.87, 6.71, 15.66], [-1.94, 7.83, 16.71], [-1.94, 10.07, 20.03], [-1.94, 7.83, 21.08], [-1.94, 7.83, 23.36], [7.75, 6.71, 24.8], [-3.87, 8.95, 26.24], [-3.86, 8.95, 28.53], [7.74, 6.71, 29.59], [5.81, 1.1, 7.16], [3.88, 2.22, 8.22], [3.88, 2.24, 10.51], [5.81, 1.12, 11.94], [5.81, 3.36, 13.37], [3.87, 0.0, 15.66], [5.81, 1.12, 16.71], [5.81, 3.36, 20.03], [5.81, 1.12, 21.08], [5.81, 1.12, 23.36], [3.87, -0.0, 24.8], [3.87, 2.24, 26.24], [3.87, 2.24, 28.52], [3.89, 0.01, 29.57], [3.88, 4.46, 7.16], [1.94, 5.58, 8.22], [1.94, 5.59, 10.51], [3.87, 4.47, 11.94], [3.87, 6.71, 13.37], [1.94, 3.36, 15.66], [3.87, 4.47, 16.71], [3.87, 6.71, 20.03], [3.87, 4.47, 21.08], [3.87, 4.47, 23.36], [1.94, 3.36, 24.8], [1.93, 5.59, 26.22], [1.92, 5.58, 28.5], [1.92, 3.36, 29.57], [1.94, 7.81, 7.16], [0.0, 8.93, 8.22], [0.0, 8.95, 10.51], [1.94, 7.83, 11.94], [1.94, 10.07, 13.37], [0.0, 6.71, 15.66], [1.94, 7.83, 16.71], [1.94, 10.07, 20.03], [1.94, 7.83, 21.08], [1.94, 7.83, 23.36], [0.0, 6.71, 24.8], [0.0, 8.95, 26.22], [0.01, 8.96, 28.5], [-0.01, 6.73, 29.53], [9.69, 1.1, 7.16], [7.75, 2.22, 8.22], [7.75, 2.24, 10.51], [9.69, 1.12, 11.94], [9.69, 3.36, 13.37], [7.75, 0.0, 15.66], [9.69, 1.12, 16.71], [9.69, 3.36, 20.03], [9.69, 1.12, 21.08], [9.69, 1.12, 23.36], [7.75, -0.0, 24.8], [7.75, 2.24, 26.24], [7.76, 2.24, 28.52], [1.96, 10.06, 29.54], [7.75, 4.46, 7.16], [5.81, 5.58, 8.22], [5.81, 5.59, 10.51], [7.75, 4.47, 11.94], [7.75, 6.71, 13.37], [5.81, 3.36, 15.66], [7.75, 4.47, 16.71], [7.75, 6.71, 20.03], [7.75, 4.47, 21.08], [7.75, 4.47, 23.36], [5.81, 3.36, 24.8], [5.82, 5.59, 26.23], [5.82, 5.58, 28.52], [5.82, 3.35, 29.59], [5.81, 7.81, 7.16], [3.88, 8.93, 8.22], [3.88, 8.95, 10.51], [5.81, 7.83, 11.94], [5.81, 10.07, 13.37], [3.87, 6.71, 15.66], [5.81, 7.83, 16.71], [5.81, 10.07, 20.03], [5.81, 7.83, 21.08], [5.81, 7.83, 23.36], [3.87, 6.71, 24.8], [3.88, 8.94, 26.22], [3.89, 8.93, 28.5], [3.86, 6.69, 29.54], [1.04, 3.68, 56.84], [0.2, 6.1, 55.2], [2.7, 5.6, 53.24], [1.02, 3.71, 51.61], [0.21, 6.08, 49.95], [-1.46, 4.18, 48.01], [1.04, 3.69, 46.37], [0.2, 6.08, 43.6], [2.68, 5.62, 41.97], [1.04, 3.68, 40.03], [0.19, 6.1, 38.37], [-1.45, 4.15, 36.74], [1.03, 3.69, 34.79], [0.23, 6.04, 33.17], [-2.28, 6.56, 56.84], [-3.12, 8.98, 55.2], [-0.62, 8.47, 53.24], [-2.3, 6.58, 51.61], [-3.11, 8.95, 49.95], [6.84, 7.06, 48.01], [-2.28, 6.56, 46.37], [-3.12, 8.96, 43.6], [-0.64, 8.49, 41.97], [-2.28, 6.56, 40.03], [-3.13, 8.98, 38.37], [6.86, 7.04, 36.74], [-2.3, 6.57, 34.77], [-3.12, 8.94, 33.13], [8.51, 2.24, 56.84], [7.67, 4.66, 55.2], [-1.45, 4.16, 53.24], [8.49, 2.27, 51.61], [7.68, 4.64, 49.95], [6.01, 2.74, 48.01], [8.51, 2.25, 46.37], [7.68, 4.64, 43.6], [-1.47, 4.18, 41.97], [8.51, 2.24, 40.03], [7.66, 4.66, 38.37], [6.02, 2.73, 36.73], [8.5, 2.27, 34.77], [7.69, 4.64, 33.12], [6.02, 9.43, 56.84], [-0.63, 1.79, 55.2], [1.87, 1.28, 53.24], [6.0, 9.46, 51.61], [-0.62, 1.76, 49.95], [3.52, 9.93, 48.01], [6.02, 9.44, 46.37], [-0.63, 1.77, 43.6], [1.85, 1.3, 41.97], [6.02, 9.43, 40.03], [-0.64, 1.79, 38.37], [3.53, 9.92, 36.74], [6.01, 9.46, 34.78], [-0.61, 1.77, 33.13], [5.19, 5.12, 56.84], [4.35, 7.54, 55.2], [6.86, 7.04, 53.24], [5.17, 5.14, 51.61], [4.36, 7.51, 49.95], [2.69, 5.62, 48.01], [5.19, 5.12, 46.37], [4.36, 7.52, 43.6], [6.83, 7.06, 41.97], [5.19, 5.12, 40.03], [4.34, 7.54, 38.37], [2.71, 5.6, 36.74], [5.19, 5.14, 34.77], [4.39, 7.56, 33.16], [4.36, 0.8, 56.84], [3.52, 3.22, 55.2], [6.02, 2.72, 53.24], [4.34, 0.83, 51.61], [3.53, 3.2, 49.95], [1.86, 1.31, 48.01], [4.36, 0.81, 46.37], [3.52, 3.2, 43.6], [6.0, 2.74, 41.97], [4.36, 0.8, 40.03], [3.51, 3.23, 38.37], [1.87, 1.29, 36.78], [4.34, 0.82, 34.78], [3.55, 3.2, 33.15], [1.87, 7.99, 56.84], [6.84, 0.35, 55.2], [3.53, 9.91, 53.24], [1.85, 8.02, 51.61], [6.85, 0.32, 49.95], [-0.63, 8.5, 48.01], [1.87, 8.0, 46.37], [6.85, 0.33, 43.6], [3.51, 9.93, 41.97], [1.87, 7.99, 40.03], [6.83, 0.35, 38.37], [-0.62, 8.47, 36.74], [1.86, 8.01, 34.79], [6.8, 0.33, 33.16]], "relaxed_positions_A": [[1.94, 1.1, 7.16], [0.0, 2.22, 8.22], [0.0, 2.24, 10.51], [1.94, 1.12, 11.94], [1.94, 3.36, 13.37], [0.0, 0.0, 15.66], [1.94, 1.12, 16.71], [1.94, 3.36, 20.03], [1.94, 1.12, 21.08], [1.94, 1.12, 23.36], [0.0, 0.0, 24.8], [-0.0, 2.23, 26.24], [-0.01, 2.23, 28.52], [5.82, 10.05, 29.58], [0.0, 4.46, 7.16], [-1.93, 5.58, 8.22], [-1.94, 5.59, 10.51], [0.0, 4.47, 11.94], [0.0, 6.71, 13.37], [-1.94, 3.36, 15.66], [0.0, 4.47, 16.71], [0.0, 6.71, 20.03], [0.0, 4.47, 21.08], [0.0, 4.47, 23.36], [9.69, 3.36, 24.8], [-1.94, 5.59, 26.23], [-1.95, 5.6, 28.52], [-1.94, 3.36, 29.59], [-1.93, 7.81, 7.16], [-3.87, 8.93, 8.22], [-3.87, 8.95, 10.51], [-1.94, 7.83, 11.94], [-1.94, 10.07, 13.37], [-3.87, 6.71, 15.66], [-1.94, 7.83, 16.71], [-1.94, 10.07, 20.03], [-1.94, 7.83, 21.08], [-1.94, 7.83, 23.36], [7.75, 6.71, 24.8], [-3.87, 8.95, 26.24], [-3.86, 8.95, 28.53], [7.74, 6.71, 29.59], [5.81, 1.1, 7.16], [3.88, 2.22, 8.22], [3.88, 2.24, 10.51], [5.81, 1.12, 11.94], [5.81, 3.36, 13.37], [3.87, 0.0, 15.66], [5.81, 1.12, 16.71], [5.81, 3.36, 20.03], [5.81, 1.12, 21.08], [5.81, 1.12, 23.36], [3.87, 0.0, 24.8], [3.87, 2.24, 26.24], [3.87, 2.24, 28.52], [3.89, 0.01, 29.57], [3.88, 4.46, 7.16], [1.94, 5.58, 8.22], [1.94, 5.59, 10.51], [3.87, 4.47, 11.94], [3.87, 6.71, 13.37], [1.94, 3.36, 15.66], [3.87, 4.47, 16.71], [3.87, 6.71, 20.03], [3.87, 4.47, 21.08], [3.87, 4.47, 23.36], [1.94, 3.36, 24.8], [1.93, 5.59, 26.22], [1.92, 5.58, 28.5], [1.92, 3.36, 29.57], [1.94, 7.81, 7.16], [0.0, 8.93, 8.22], [0.0, 8.95, 10.51], [1.94, 7.83, 11.94], [1.94, 10.07, 13.37], [0.0, 6.71, 15.66], [1.94, 7.83, 16.71], [1.94, 10.07, 20.03], [1.94, 7.83, 21.08], [1.94, 7.83, 23.36], [0.0, 6.71, 24.8], [0.0, 8.95, 26.22], [0.01, 8.96, 28.5], [-0.01, 6.73, 29.53], [9.69, 1.1, 7.16], [7.75, 2.22, 8.22], [7.75, 2.24, 10.51], [9.69, 1.12, 11.94], [9.69, 3.36, 13.37], [7.75, 0.0, 15.66], [9.69, 1.12, 16.71], [9.69, 3.36, 20.03], [9.69, 1.12, 21.08], [9.69, 1.12, 23.36], [7.75, 0.0, 24.8], [7.75, 2.24, 26.24], [7.76, 2.24, 28.52], [1.96, 10.06, 29.54], [7.75, 4.46, 7.16], [5.81, 5.58, 8.22], [5.81, 5.59, 10.51], [7.75, 4.47, 11.94], [7.75, 6.71, 13.37], [5.81, 3.36, 15.66], [7.75, 4.47, 16.71], [7.75, 6.71, 20.03], [7.75, 4.47, 21.08], [7.75, 4.47, 23.36], [5.81, 3.36, 24.8], [5.82, 5.59, 26.23], [5.82, 5.58, 28.52], [5.82, 3.35, 29.59], [5.81, 7.81, 7.16], [3.88, 8.93, 8.22], [3.88, 8.95, 10.51], [5.81, 7.83, 11.94], [5.81, 10.07, 13.37], [3.87, 6.71, 15.66], [5.81, 7.83, 16.71], [5.81, 10.07, 20.03], [5.81, 7.83, 21.08], [5.81, 7.83, 23.36], [3.87, 6.71, 24.8], [3.88, 8.94, 26.22], [3.89, 8.93, 28.5], [3.86, 6.69, 29.54], [1.04, 3.68, 56.84], [0.2, 6.1, 55.2], [2.7, 5.6, 53.24], [1.02, 3.71, 51.61], [0.21, 6.08, 49.95], [-1.46, 4.18, 48.01], [1.04, 3.69, 46.37], [0.2, 6.08, 43.6], [2.68, 5.62, 41.97], [1.04, 3.68, 40.03], [0.19, 6.1, 38.37], [-1.45, 4.15, 36.74], [1.03, 3.69, 34.79], [0.23, 6.04, 33.17], [-2.28, 6.56, 56.84], [-3.12, 8.98, 55.2], [-0.62, 8.47, 53.24], [-2.3, 6.58, 51.61], [-3.11, 8.95, 49.95], [6.84, 7.06, 48.01], [-2.28, 6.56, 46.37], [-3.12, 8.96, 43.6], [-0.64, 8.49, 41.97], [-2.28, 6.56, 40.03], [-3.13, 8.98, 38.37], [6.86, 7.04, 36.74], [-2.3, 6.57, 34.77], [-3.12, 8.94, 33.13], [8.51, 2.24, 56.84], [7.67, 4.66, 55.2], [-1.45, 4.16, 53.24], [8.49, 2.27, 51.61], [7.68, 4.64, 49.95], [6.01, 2.74, 48.01], [8.51, 2.25, 46.37], [7.68, 4.64, 43.6], [-1.47, 4.18, 41.97], [8.51, 2.24, 40.03], [7.66, 4.66, 38.37], [6.02, 2.73, 36.73], [8.5, 2.27, 34.77], [7.69, 4.64, 33.12], [6.02, 9.43, 56.84], [-0.63, 1.79, 55.2], [1.87, 1.28, 53.24], [6.0, 9.46, 51.61], [-0.62, 1.76, 49.95], [3.52, 9.93, 48.01], [6.02, 9.44, 46.37], [-0.63, 1.77, 43.6], [1.85, 1.3, 41.97], [6.02, 9.43, 40.03], [-0.64, 1.79, 38.37], [3.53, 9.92, 36.74], [6.01, 9.46, 34.78], [-0.61, 1.77, 33.13], [5.19, 5.12, 56.84], [4.35, 7.54, 55.2], [6.86, 7.04, 53.24], [5.17, 5.14, 51.61], [4.36, 7.51, 49.95], [2.69, 5.62, 48.01], [5.19, 5.12, 46.37], [4.36, 7.52, 43.6], [6.83, 7.06, 41.97], [5.19, 5.12, 40.03], [4.34, 7.54, 38.37], [2.71, 5.6, 36.74], [5.19, 5.14, 34.77], [4.39, 7.56, 33.16], [4.36, 0.8, 56.84], [3.52, 3.22, 55.2], [6.02, 2.72, 53.24], [4.34, 0.83, 51.61], [3.53, 3.2, 49.95], [1.86, 1.31, 48.01], [4.36, 0.81, 46.37], [3.52, 3.2, 43.6], [6.0, 2.74, 41.97], [4.36, 0.8, 40.03], [3.51, 3.23, 38.37], [1.87, 1.29, 36.78], [4.34, 0.82, 34.78], [3.55, 3.2, 33.15], [1.87, 7.99, 56.84], [6.84, 0.35, 55.2], [3.53, 9.91, 53.24], [1.85, 8.02, 51.61], [6.85, 0.32, 49.95], [-0.63, 8.5, 48.01], [1.87, 8.0, 46.37], [6.85, 0.33, 43.6], [3.51, 9.93, 41.97], [1.87, 7.99, 40.03], [6.83, 0.35, 38.37], [-0.62, 8.47, 36.74], [1.86, 8.01, 34.79], [6.8, 0.33, 33.16]], "largest_force_eV_per_A": 0.046}, "notes_on_the_results": {"warnings": ["Spin–orbit coupling may close or invert GeSb₂Te₄'s gap, so its edges may be out by a few tenths of an eV.", "The comparison with measurements had no search of the whole zone, and took every spin–orbit shift from r²SCAN, so it doesn't test how the edges of GeSb₂Te₄ are found here."]}, "run_times": ["structure search with the learned potential PET-MAD and D3 (224 atoms): 324 s on 16 vCPUs (AMD EPYC).", "r²SCAN+rVV10 potentials and edges of a bulk crystal in our DFT code, 2 runs (7 atoms): 10 to 18 s each on 16 vCPUs (AMD EPYC, Intel Xeon).", "HSE06 band edges of a bulk crystal in our DFT code, 2 runs (7 atoms): 10 to 31 s each on 16 vCPUs (AMD EPYC).", "r²SCAN+rVV10 relaxation of a slab in our DFT code, 3 runs (98 to 224 atoms): 41 to 505 s each on 16 vCPUs (AMD EPYC).", "r²SCAN+rVV10 single point of a slab in our DFT code, 3 runs (98 to 224 atoms): 45 to 318 s each on 16 vCPUs (AMD EPYC).", "HSE06 band edges of MgAl₂Se₄, at listed points and over the zone, in our DFT code (7 atoms): 17 s on 16 vCPUs (AMD EPYC).", "HSE06 band edges of GeSb₂Te₄, at listed points and over the zone, in our DFT code (7 atoms): 35 s on 16 vCPUs (Intel Xeon).", "HSE06 band edges of GeSb₂Te₄ over the zone, without and with spin–orbit coupling, each started from r²SCAN, in our DFT code (7 atoms): 131 s on 16 vCPUs (Intel Xeon)."]}